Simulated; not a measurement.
{"subject": "Segregation of B to the Σ9 (114)[1-10] symmetric tilt boundary of Rh (fcc)", "series": ["Guests at the Σ9 (114)[1-10] symmetric tilt boundary of Rh (fcc), in which the guest changes", "B at the grain boundaries of Rh (fcc), in which the boundary changes", "B at the Σ9 (114)[1-10] symmetric tilt boundary of fcc metals, in which the host changes"], "method": "Plane-wave PAW r²SCAN, at a cutoff of 450 eV, with no spin–orbit coupling, zero-point energy or entropy. The periodic cell has 216 sites and one guest for every 1.23 nm² of the boundary, 10.7 Å from its images. Its size is fixed, and its second boundary, whose atoms are held, is 12.3 Å away. The learned potential PET-MAD proposed forms at the boundary from 64 starts. r²SCAN relaxed 7 of those forms, mostly the likeliest to be lowest. The perfect crystal, in a cell of 108 sites, was searched likewise. The starts had the guest both on sites and in holes, and an atom that it replaces goes to the perfect crystal. A guest beside a vacancy wasn't tried, and a large one may lie lower there. Relaxations ran to 0.015 eV/Å, looser than the program's default, on 4 k-points with a Gaussian smearing of 0.25 eV. Each energy is a single point on 20 k-points, at a smearing of 0.15 eV, with a search for lower electronic states, extrapolated to no smearing. In those the program solves a few k-points and interpolates to the rest, which isn't its default, and the search's trials take a coarser mesh. The other cells' meshes are about as dense. The other methods are such single points on r²SCAN's lowest structures, scaled to their own volume of Rh: PBEsol (360 eV, lengths × 0.9943) and RPBE (360 eV, lengths × 1.0142). Neighbours are an element's atoms up to 1.25 times as far as its nearest. A segregation energy is a form's energy less that of the guest's lowest form in the perfect crystal, so a negative one means that the boundary binds it. Whether the guest would dissolve or precipitate isn't tested.", "known_errors": "In our tests on 14 cases in metals, twice the area moved the lowest segregation energy by 0.04 eV on average (6% of the mean size, and at most 0.20 eV), and the change in the work of separation by 0.05 eV on average (5% of the mean size, and at most 0.39 eV). Harder searches on other potentials found a form over 0.05 eV lower, in the bulk or at the boundary, in none of 40 random cases, and on the faces in 1 of 40.", "lab_check": "This sort missed its lab check, of segregation energies in metals. Differences between guests' enthalpies in one metal were off by 0.43 eV, or 139% of their measured size. The median of three of our higher-energy boundaries stood for a polycrystal. Ours is the lowest site's energy at 0 K, while a measurement is made hot, and averages over many sites.", "clean_boundary": {"method": "r²SCAN", "crystal": "fcc", "sigma": 9, "disorientation_deg": 38.94, "energy_J_m2": 1.258, "excess_volume_A": 0.16, "work_of_separation_J_m2": 4.35, "roomiest_hole_radius_A": 2.01, "roomiest_hole_radius_in_the_bulk_A": 1.9, "repeat_in_coincidence_cells": 1, "found_by": "A search of 1,774 trials on interatomic potentials, ranked by the learned PET-MAD, varied the grains' slide, the boundary's number of atoms and its repeat, at the crystal's composition. r²SCAN relaxed the lowest candidates, and this is the lowest of those that ended soundly, or the simplest that ties with it. Another form lies within 3% of its energy."}, "in_the_perfect_crystal": [{"form": "interstitial", "r²SCAN": {"nearest_site_of_the_clean_cell_A": 1.9, "guest_to_neighbours_A": {"Rh": [2.03, 2.03, 2.03, 2.03, 2.03, 2.03]}, "guest_Voronoi_volume_A3": 8.3, "largest_move_of_the_host_A": 0.13, "guest_Bader_charge_e": 0.31}}, {"form": "in place of Rh", "r²SCAN": {"site_without_the_guest": {"neighbours": "12 Rh at a mean 2.69 Å", "Voronoi_volume_A3": 13.7}, "guest_off_that_site_A": 1.31, "guest_to_neighbours_A": {"Rh": [2.03, 2.03, 2.03, 2.03, 2.49]}, "guest_Voronoi_volume_A3": 12.1, "largest_move_of_the_host_A": 0.06, "guest_Bader_charge_e": 0.33, "above_the_lowest_eV": 1.23}}], "at_the_boundary": [{"form": "interstitial, 2.7 Å from the plane", "such_places_per_nm2": 6.53, "r²SCAN": {"nearest_site_of_the_clean_cell_A": 1.85, "guest_to_neighbours_A": {"Rh": [2.03, 2.03, 2.08, 2.08, 2.09, 2.11]}, "guest_Voronoi_volume_A3": 8.9, "largest_move_of_the_host_A": 0.18, "guest_Bader_charge_e": 0.25, "segregation_energy_eV": -0.62}}, {"form": "interstitial, 1.9 Å from the plane", "such_places_per_nm2": 6.53, "r²SCAN": {"nearest_site_of_the_clean_cell_A": 1.81, "guest_to_neighbours_A": {"Rh": [2.01, 2.01, 2.07, 2.1, 2.12, 2.12]}, "guest_Voronoi_volume_A3": 9.1, "largest_move_of_the_host_A": 0.22, "guest_Bader_charge_e": 0.27, "segregation_energy_eV": -0.52}}, {"form": "interstitial, 4.0 Å from the plane", "such_places_per_nm2": 6.53, "r²SCAN": {"nearest_site_of_the_clean_cell_A": 1.83, "guest_to_neighbours_A": {"Rh": [2.01, 2.01, 2.02, 2.02, 2.06, 2.29]}, "guest_Voronoi_volume_A3": 8.9, "largest_move_of_the_host_A": 0.23, "guest_Bader_charge_e": 0.32, "segregation_energy_eV": -0.46}}, {"form": "interstitial, 0.9 Å from the plane", "such_places_per_nm2": 6.53, "r²SCAN": {"nearest_site_of_the_clean_cell_A": 1.82, "guest_to_neighbours_A": {"Rh": [2.04, 2.05, 2.05, 2.08, 2.14, 2.14]}, "guest_Voronoi_volume_A3": 9.3, "largest_move_of_the_host_A": 0.24, "guest_Bader_charge_e": 0.25, "segregation_energy_eV": -0.39}}, {"form": "interstitial, 2.1 Å from the plane", "such_places_per_nm2": 6.53, "r²SCAN": {"nearest_site_of_the_clean_cell_A": 1.99, "guest_to_neighbours_A": {"Rh": [2.07, 2.07, 2.08, 2.08, 2.13, 2.13, 2.52]}, "guest_Voronoi_volume_A3": 8.6, "largest_move_of_the_host_A": 0.09, "guest_Bader_charge_e": 0.24, "segregation_energy_eV": -0.35}}, {"form": "interstitial, on the plane", "such_places_per_nm2": 6.53, "r²SCAN": {"nearest_site_of_the_clean_cell_A": 1.57, "guest_to_neighbours_A": {"Rh": [1.97, 2.05, 2.05, 2.15, 2.16, 2.16]}, "guest_Voronoi_volume_A3": 9.4, "largest_move_of_the_host_A": 0.46, "guest_Bader_charge_e": 0.3, "segregation_energy_eV": -0.13}}], "lowest_form": {"segregation_energy_eV": {"r²SCAN": -0.62, "PBEsol": -0.65, "RPBE": -0.53}, "agreement": "The methods agree on the sign. In r²SCAN, PBEsol and RPBE the boundary binds the guest. They span 0.12 eV, or 18% of the largest."}, "cohesion": {"method": "The cell is parted at the weakest cut that was found for the clean boundary (others may be as weak) by 13 Å of vacuum, with a dipole correction, and relaxed. The change in the work of separation is the guest's energy on the faces less that in its lowest form at the boundary (Rice and Wang's measure), so a positive one strengthens it and a negative one embrittles it. This is ideal brittle parting, with no plasticity, and it matters only as far as the guest gathers there. r²SCAN relaxed 5 of the potential's forms on the faces.", "lab_check": "This sort passed its lab check, of the sign of a guest's effect on cohesion in metals. Most of those measurements are loose, and the size of the change is unchecked.", "doubts": ["Some of these results are doubtful; see the notes after them."], "with_the_guest_in_its_lowest_form_on_or_just_under_either_face": {"form": "added, 0.9 Å beneath the outermost plane of a face, though open to the vacuum", "r²SCAN": {"guest_to_neighbours_A": {"Rh": [2.03, 2.03, 2.03, 2.04, 2.26]}, "largest_move_of_the_host_A": 0.15, "guest_Bader_charge_e": 0.21, "change_in_work_function_eV": 0.07, "segregation_energy_eV": -1.24}, "change_in_work_of_separation_eV_per_guest": {"r²SCAN": -0.63, "PBEsol": -0.62, "RPBE": -0.48}, "at_this_coverage": {"r²SCAN": {"J_m2": -0.08, "percent_of_the_clean_work": -1.9}}, "agreement": "The methods agree on the sign. In r²SCAN, PBEsol and RPBE it lowers the work of separation of the boundary. They span 0.15 eV, or 24% of the largest."}, "with_the_guest_left_where_that_cut_finds_it": "That cut misses the guest, which stays 1.4 Å under a face.", "notes_on_the_results": {"doubts": ["Relaxed again without the guest, the host of the lowest form on the faces ends in another form, 0.54 eV below the clean parted cell in r²SCAN. The guest's energies there count from that host. If it takes that form only once the guest has gone, they're too high by as much.", "In r²SCAN, on the faces, the cell without the guest is magnetic, which may be an artefact.", "So its faces are metastable, and the value of a guest that disturbs them is unsure by up to about 0.5 eV."]}}, "structure": {"about": "The lowest form at the boundary, relaxed in r²SCAN, in Å, from the guest outwards. The boundary is normal to z.", "cell": [[10.75, 0.0, 0.0], [5.375, 11.402, 0.0], [0.0, 0.0, 24.504]], "atoms": "B 0.00 0.00 0.00; Rh -1.44 1.32 0.54; Rh 1.44 1.32 0.54; Rh 1.40 -1.38 -0.68; Rh -1.40 -1.38 -0.68; Rh 0.00 -1.14 1.75; Rh 0.00 0.61 -2.02; Rh 0.00 3.08 -1.16; Rh -2.71 -1.05 1.67; Rh 2.71 -1.05 1.67; Rh -2.71 0.58 -1.96; Rh 2.71 0.58 -1.96; Rh 0.00 -3.38 0.49; Rh 0.00 -1.94 -2.95; Rh 1.35 0.34 3.38; Rh -1.35 0.34 3.38; Rh 0.00 2.50 2.68; Rh -2.69 3.04 -1.15; Rh 2.69 3.04 -1.15; Rh -4.05 1.16 0.49; Rh 4.05 1.16 0.49; Rh 1.34 3.95 0.99; Rh -1.34 3.95 0.99; Rh -4.03 -1.32 -0.66; Rh 4.03 -1.32 -0.66; Rh -2.69 -3.34 0.49; Rh 2.69 -3.34 0.49; Rh -2.69 -1.93 -2.93; Rh 2.69 -1.93 -2.93; Rh -1.35 2.46 -3.43; Rh 1.35 2.46 -3.43; Rh 1.35 -0.03 -4.23; Rh -1.35 -0.03 -4.23; Rh 1.34 -3.87 -1.73; Rh -1.34 -3.87 -1.73; Rh -1.35 -3.28 2.81; Rh 1.34 -3.28 2.81; Rh -2.69 2.50 2.69; Rh 2.69 2.50 2.69; Rh 0.00 -1.77 4.46; Rh 4.03 0.34 3.37; Rh -4.03 0.34 3.37; Rh 2.69 -1.76 4.44; Rh -2.69 -1.76 4.44; Rh 0.00 5.65 -0.49; Rh 1.34 2.39 4.97; Rh -1.34 2.39 4.97; Rh 4.03 3.91 0.98; Rh -5.37 -1.02 1.64; Rh 1.34 4.93 -2.63; Rh -1.34 4.93 -2.63; Rh 5.38 0.57 -1.95; Rh 0.00 -5.41 2.05; Rh -4.03 2.45 -3.43; Rh 4.03 2.45 -3.43; Rh -4.04 -0.02 -4.22; Rh 4.04 -0.02 -4.22; Rh -4.03 -3.86 -1.73; Rh -4.03 -3.25 2.79; Rh 1.35 -2.64 -5.11; Rh -1.35 -2.64 -5.11; Rh 0.00 1.87 -5.71; Rh 0.00 -4.57 -3.92; Rh -1.34 -0.05 5.92; Rh 1.34 -0.05 5.92; Rh -1.34 4.70 3.81; Rh 1.34 4.70 3.81; Rh 2.69 5.64 -0.49; Rh -2.69 5.64 -0.49; Rh 5.38 3.03 -1.14; Rh -5.37 -3.32 0.48; Rh 2.69 -5.40 2.05; Rh -2.69 -5.40 2.05; Rh 0.00 -0.74 -6.35; Rh -5.37 -1.93 -2.92; Rh 5.37 2.48 2.67; Rh 0.00 4.33 -4.90; Rh 2.69 1.87 -5.71; Rh -2.69 1.87 -5.71; Rh 2.69 -4.57 -3.92; Rh -2.69 -4.57 -3.92; Rh 0.00 -4.52 4.97; Rh -4.04 2.39 4.97; Rh 4.04 2.39 4.97; Rh 4.03 4.92 -2.63; Rh -2.69 -0.74 -6.35; Rh 2.69 -0.74 -6.35; Rh 4.03 -2.64 -5.11; Rh -4.03 -2.64 -5.11; Rh 2.69 4.33 -4.90; Rh -2.69 4.33 -4.90; Rh 4.03 -0.05 5.91; Rh -4.03 -0.05 5.91; Rh -5.38 -1.76 4.44; Rh -1.35 -2.66 6.57; Rh 1.35 -2.66 6.57; Rh -2.68 -4.51 4.96; Rh 2.69 -4.51 4.96; Rh 4.03 4.69 3.81; Rh 0.00 1.84 7.17; Rh 0.00 4.39 6.10; Rh 5.37 5.62 -0.50; Rh 6.72 3.91 0.98; Rh 2.69 1.84 7.17; Rh -2.69 1.84 7.17; Rh -5.38 -5.38 2.06; Rh -6.72 -3.86 -1.73; Rh 0.00 -3.17 -7.31; Rh -6.72 -3.25 2.79; Rh 2.69 4.39 6.10; Rh -2.69 4.39 6.10; Rh -1.34 0.98 -7.82; Rh 1.34 0.98 -7.82; Rh 5.37 1.87 -5.70; Rh -5.37 -4.57 -3.92; Rh 0.00 -0.77 8.04; Rh -4.03 -2.66 6.56; Rh 4.03 -2.66 6.56; Rh 1.34 -5.18 -6.17; Rh -1.34 -5.18 -6.17; Rh -1.34 3.72 -7.32; Rh 1.34 3.73 -7.32; Rh -5.37 -0.74 -6.35; Rh 2.69 -3.18 -7.31; Rh -2.69 -3.18 -7.31; Rh 5.37 4.33 -4.90; Rh 2.69 -0.77 8.04; Rh -2.69 -0.77 8.04; Rh -5.37 -4.51 4.94; Rh 6.72 4.92 -2.63; Rh 4.03 0.98 -7.82; Rh -4.03 0.98 -7.82; Rh 0.00 -1.12 -8.89; Rh -4.03 -5.18 -6.17; Rh 6.72 4.69 3.81; Rh 1.34 -5.12 7.37; Rh -1.34 -5.12 7.37; Rh 5.37 1.84 7.17; Rh 4.03 3.73 -7.32; Rh 5.38 4.39 6.10; Rh 1.34 3.79 8.35; Rh -1.34 3.79 8.35; Rh 2.69 -1.12 -8.89; Rh -2.69 -1.12 -8.89; Rh 0.00 -3.24 8.84; Rh 1.34 1.13 9.34; Rh -1.34 1.13 9.34; Rh -5.38 -3.18 -7.31; Rh -5.38 -0.77 8.04; Rh 0.00 2.45 -9.48; Rh 2.69 -3.24 8.84; Rh -2.69 -3.24 8.84; Rh -4.03 -5.11 7.37; Rh 4.03 3.79 8.35; Rh 0.00 -5.47 -8.46; Rh 2.69 2.45 -9.48; Rh -2.69 2.45 -9.48; Rh 1.34 -3.26 -9.61; Rh -1.34 -3.26 -9.61; Rh 4.03 1.13 9.34; Rh -4.03 1.13 9.35; Rh 2.69 -5.47 -8.46; Rh -2.69 -5.47 -8.46; Rh -5.37 -1.12 -8.89; Rh -6.72 -5.18 -6.17; Rh 1.34 -1.37 10.32; Rh -1.34 -1.37 10.32; Rh 6.72 3.73 -7.32; Rh -1.34 0.23 -10.62; Rh 1.34 0.23 -10.62; Rh -5.38 -3.24 8.84; Rh -4.03 -3.26 -9.61; Rh 0.00 3.07 10.52; Rh -4.03 -1.37 10.32; Rh 4.03 -1.37 10.32; Rh 5.38 2.45 -9.48; Rh 0.00 5.69 9.64; Rh -6.72 -5.11 7.37; Rh -1.34 4.58 -10.20; Rh 1.34 4.58 -10.20; Rh 2.69 3.07 10.52; Rh -2.69 3.07 10.52; Rh 6.72 3.79 8.35; Rh 4.03 0.23 -10.62; Rh -4.03 0.23 -10.62; Rh -5.37 -5.47 -8.46; Rh 2.69 5.69 9.64; Rh -2.69 5.69 9.64; Rh 0.00 0.52 11.59; Rh 1.34 -3.83 11.12; Rh -1.35 -3.83 11.12; Rh 4.03 4.58 -10.20; Rh 2.69 0.52 11.59; Rh -2.69 0.52 11.59; Rh 0.00 -1.98 -11.76; Rh 1.34 2.53 -11.78; Rh -1.34 2.53 -11.78; Rh -6.72 -3.26 -9.61; Rh 5.37 3.07 10.52; Rh 0.00 -4.72 -11.27; Rh 2.69 -1.98 -11.76; Rh -2.69 -1.98 -11.76; Rh 5.37 5.69 9.64; Rh -4.03 -3.83 11.12; Rh 2.69 -4.72 -11.27; Rh -2.69 -4.72 -11.27; Rh 4.03 2.53 -11.78; Rh -4.03 2.53 -11.78; Rh 5.37 0.52 11.59; Rh 1.34 4.96 11.77; Rh -1.34 4.96 11.77; Rh 6.72 4.58 -10.20; Rh -5.38 -1.98 -11.76; Rh -5.37 -4.72 -11.27; Rh 4.03 4.96 11.77; Rh -6.72 -3.83 11.12; Rh 6.72 4.96 11.77"}, "run_times": ["relaxations with the learned potential PET-MAD, which propose the guest's sites, 3 runs (108 to 216 atoms): 91 to 376 s each on 16 vCPUs (AMD EPYC, Intel Xeon).", "r²SCAN relaxation, 3 runs (108 to 109 atoms): 100 to 227 s each on 8 vCPUs (AMD EPYC).", "r²SCAN single point, with a search for lower electronic states, in the DFT code, 13 runs (108 to 217 atoms): 33 to 324 s each on one H200.", "r²SCAN single point, with a search for lower electronic states, in the DFT code (109 atoms): 34 s on one H100.", "PBEsol stresses of the perfect crystal, for its lattice, in the DFT code (1 atoms): 6 s on 16 vCPUs (AMD EPYC).", "PBEsol single point, with a search for lower electronic states, in the DFT code, 2 runs (108 to 109 atoms): 144 to 432 s each on 8 vCPUs (AMD EPYC).", "RPBE stresses of the perfect crystal, for its lattice, in the DFT code (1 atoms): 5 s on 16 vCPUs (AMD EPYC).", "RPBE single point, with a search for lower electronic states, in the DFT code, 2 runs (108 to 109 atoms): 247 to 432 s each on 8 vCPUs (AMD EPYC).", "r²SCAN relaxation, 9 runs (216 to 217 atoms): 240 to 992 s each on 16 vCPUs (AMD EPYC, Intel Xeon).", "r²SCAN single point, with a search for lower electronic states, in the DFT code (216 atoms): 1,462 s on 32 vCPUs (Intel Xeon).", "r²SCAN relaxation, 9 runs (216 to 217 atoms): 14 to 163 s each on one H200.", "PBEsol single point, with a search for lower electronic states, in the DFT code, 6 runs (216 to 217 atoms): 38 to 53 s each on one H200.", "RPBE single point, with a search for lower electronic states, in the DFT code, 6 runs (216 to 217 atoms): 44 to 58 s each on one H200."]}